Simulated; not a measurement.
{"series": "Pt at the Σ3 (112)[1-10] symmetric tilt boundary of fcc metals", "what_changes": "the host", "about": "These values are gathered from the members' own records, and the series may have further members that aren't given here. A pair of members is compared in the methods that have both. The methods disagree on it if two put it in opposite orders, each by more than any stated margin, and it's otherwise too close to tell if one is within that margin. Signs are counted likewise. A percentage is null where the mean size is within the margin. Agreement between methods doesn't show that they're right.", "quantities": [{"quantity": "segregation energy, in eV: the guest's lowest form at the boundary less its lowest in the bulk, so negative where it's bound", "methods_and_checks": ["r²SCAN relaxations, from a learned potential's search, with the other methods as single points on those structures, scaled to their own lattices. They're at 0 K, with one guest in a small periodic cell. In our tests on 14 cases in metals, twice the area moved the lowest segregation energy by 0.04 eV on average (6% of the mean size, and at most 0.20 eV), and the change in the work of separation by 0.05 eV on average (5% of the mean size, and at most 0.39 eV). Harder searches on other potentials found a form over 0.05 eV lower, in the bulk or at the boundary, in none of 40 random cases, and on the faces in 1 of 40. This sort missed its lab check, of segregation energies in metals. Differences between guests' enthalpies in one metal were off by 0.43 eV, or 139% of their measured size. The median of three of our higher-energy boundaries stood for a polycrystal. Ours is the lowest site's energy at 0 K, while a measurement is made hot, and averages over many sites."], "members": [{"member": "Cu", "r²SCAN": -0.14, "PBEsol": -0.14, "RPBE": -0.08}, {"member": "Rh", "r²SCAN": -0.11, "PBEsol": -0.11, "RPBE": -0.1}], "agreement": {"margin": 0.05, "all methods": {"on_each_member's_sign": {"agree": 2, "disagree": 0}, "on_each_pair's_order": {"agree": 0, "disagree": 0, "too_close_to_tell": 1}}, "PBEsol against r²SCAN": {"on_each_member's_sign": {"agree": 2, "disagree": 0}, "on_each_pair's_order": {"agree": 0, "disagree": 0, "too_close_to_tell": 1}, "mean_difference": 0.0, "mean_absolute_difference_as_percent_of_the_mean_size": 0.0, "mean_absolute_difference_in_changes_between_members_as_percent_of_their_mean_size": null}, "RPBE against r²SCAN": {"on_each_member's_sign": {"agree": 2, "disagree": 0}, "on_each_pair's_order": {"agree": 0, "disagree": 0, "too_close_to_tell": 1}, "mean_difference": 0.035, "mean_absolute_difference_as_percent_of_the_mean_size": 28.0, "mean_absolute_difference_in_changes_between_members_as_percent_of_their_mean_size": null}}}, {"quantity": "change in the ideal work of separation, in eV for each guest, when the boundary is parted into two free faces, with the guest in its lowest form on or just under either face", "methods_and_checks": ["r²SCAN relaxations, from a learned potential's search, with the other methods as single points on those structures, scaled to their own lattices. They're at 0 K, with one guest in a small periodic cell. In our tests on 14 cases in metals, twice the area moved the lowest segregation energy by 0.04 eV on average (6% of the mean size, and at most 0.20 eV), and the change in the work of separation by 0.05 eV on average (5% of the mean size, and at most 0.39 eV). Harder searches on other potentials found a form over 0.05 eV lower, in the bulk or at the boundary, in none of 40 random cases, and on the faces in 1 of 40. This sort passed its lab check, of the sign of a guest's effect on cohesion in metals. Most of those measurements are loose, and the size of the change is unchecked."], "members": [{"member": "Cu", "r²SCAN": -0.01, "PBEsol": 0.02, "RPBE": 0.01}, {"member": "Rh", "r²SCAN": -0.27, "PBEsol": -0.27, "RPBE": -0.27}], "agreement": {"margin": 0.05, "all methods": {"on_each_member's_sign": {"agree": 1, "disagree": 0, "too_close_to_tell": 1}, "on_each_pair's_order": {"agree": 1, "disagree": 0}}, "PBEsol against r²SCAN": {"on_each_member's_sign": {"agree": 1, "disagree": 0, "too_close_to_tell": 1}, "on_each_pair's_order": {"agree": 1, "disagree": 0}, "mean_difference": 0.015, "mean_absolute_difference_as_percent_of_the_mean_size": 10.7, "mean_absolute_difference_in_changes_between_members_as_percent_of_their_mean_size": 11.5}, "RPBE against r²SCAN": {"on_each_member's_sign": {"agree": 1, "disagree": 0, "too_close_to_tell": 1}, "on_each_pair's_order": {"agree": 1, "disagree": 0}, "mean_difference": 0.01, "mean_absolute_difference_as_percent_of_the_mean_size": 7.1, "mean_absolute_difference_in_changes_between_members_as_percent_of_their_mean_size": 7.7}}}]}